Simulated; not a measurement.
{"material": "Fm-3m ScSb(100) on Fd-3m MgSc₂S₄(110)", "family": "metals on semiconductors and insulators", "design": {"substrate": "MgSc2S4", "film": "ScSb", "fit": 1}, "method": "One abrupt interface between two stoichiometric slabs in vacuum, at 0 K, with the film strained to the substrate. Indices are on the axes of each space group's standard setting. Each crystal was relaxed beforehand in r²SCAN+rVV10 in VASP. The learned potential PET-MAD ranked its faces and endings, and with D3 chose the arrangement, and but for magnetic metals and some other magnets set the film's thinning and inner displacements and each slab's far face, which DFT holds as they are. r²SCAN+rVV10 in our DFT code (PAW, 480 eV, dipole correction) relaxed up to 6 Å on each side of the interface, and the same atoms of each slab alone, for up to three pairs of endings. The values are those of the pair with the highest work of separation less the cost of its two cuts, which is the potential's less what the bare slabs gain in DFT. Band edges are those of the unstrained bulk crystals in HSE06, plus any spin–orbit shift from r²SCAN in VASP, lined up by the atoms' potentials in each slab's middle, and followed to the interface along any field there.", "check_against_measurements": {"summary": "The barriers were compared with published measurements on 249 pairs, whatever face was measured and with a pair's two barriers related by its measured gap, and were 0.45 eV off for electrons and 0.53 for holes (root mean square), with the largest misses on wide gaps. Their differences between two substrates under one metal beat predicting none, though for electrons only narrowly without the gaps of over 5 eV, but those between two metals on one substrate didn't: they were 0.44 eV off against 0.38, though 70% of those measured at 0.2 eV or more had the right sign. The works were compared with those of 62 pairs, mostly from liquid drops on ceramics or glass and then raised by 28% (the median by which the solid metals' calculated surface energies exceed their liquids' measured surface tensions), and were 0.76 J/m² too high on average, most of all on nitrides, SiC and diamond, and their differences were worse than predicting none (1.04 against 0.54 J/m²). The dipole is unchecked. Where two metals' barriers were calculated to differ by 0.65 eV or more, the measured difference was typically a third of that, so a ranking of metals is the calculation's, and may not hold in real contacts. The 25 electron barriers that were calculated at 0.6 eV or less, with 1.5 eV or more for holes, were 0.5 eV too low on average. About a fifth of the library was added after this comparison: most of its magnets, ordered alloys and semimetals, every crystal of over 24 atoms, and those with Pr, Nd or a noble gas. Eleven electron barriers with those metals, seven of them Cr's, were then 0.77 eV off, or 0.43 without Cr on BN, which was 2.2 eV too low. Three more were stopped unfinished.", "properties": {"electron barrier": {"bar": "missed, with an error in a change of substrate of 0.63 eV, against a bar of 0.40 and 1.31 for predicting no change", "least_change_taken_as_resolved": "0.65 eV"}, "hole barrier": {"bar": "missed, with an error in a change of substrate of 0.80 eV, against a bar of 0.40 and 1.71 for predicting no change", "least_change_taken_as_resolved": "0.8 eV"}}, "failed": {"a barrier's change between two metals on one substrate": "an error of 0.44 eV, against a bar of 0.40 and 0.38 for predicting no change", "work of separation": "an error in a change of 1.04 J/m², against a bar of 0.45 and 0.54 for predicting no change"}}, "known_limit": "Against measurements of liquid metals on crystals with a gap, this method's works of separation did worse than predicting no change. They are those of ideal, clean faces, and can be many times the measured ones, above all on diamond, SiC and nitrides. Our DFT code often warns that a k-mesh, which is shifted off Γ, lacks the crystal's symmetry. For 107 bulk crystals with that warning, the HSE06 gaps were within 0.1 eV of VASP's. Its effect on the slabs is untested.", "warnings": ["Nothing tests how far the two crystals would react in time, or whether this interface could be grown. Other faces, endings or oxygen contents can give very different values."], "caution": "Some of these results are doubtful; see the notes after them.", "substrate": {"formula": "MgSc2S4", "space_group": "Fd-3m", "lattice_lengths_A": [10.634, 10.634, 10.634], "face": "(110)", "cells_in_the_ending": 1, "outer_planes_before_relaxing": "ScS₂, Mg₂Sc₂S₄ at 2.0 Å (the cut goes through a plane of Sc₂S₄, and leaves it partly filled, with ScS₂)", "on_the_relaxed_bare_face": "each element's outermost atom lies at a depth of 0.0 Å for S, 0.6 Å for Sc and 1.8 Å for Mg", "hse06_gap_eV": 2.61, "r2scan_rvv10_gap_without_spin_orbit_coupling_eV": 1.96, "spin_orbit_coupling_included": false, "bare_ionisation_energy_eV": 6.74, "bare_electron_affinity_eV": 4.13}, "film": {"formula": "ScSb", "space_group": "Fm-3m", "lattice_lengths_A": [5.872, 5.872, 5.872], "face": "(100)", "cells_in_the_ending": 1, "outer_planes_before_relaxing": "ScSb, ScSb at 2.9 Å", "on_the_relaxed_bare_face": "each element's outermost atom lies at a depth of 0.0 Å for Sb and 0.3 Å for Sc", "note": "The lattice lengths are the unstrained crystal's, and the bare levels the strained film's.", "bare_work_function_eV": 4.28}, "fit": "9 cells of ScSb(100) on 2 of MgSc₂S₄(110), with [02-1] along [1-1-2], in 159.9 Å² and 212 atoms; the film is strained by +4.6% and −1.4% in the plane and −0.3% along its normal", "values": {"electron_barrier_eV": 0.22, "hole_barrier_eV": 2.39, "work_of_separation_J_per_m2": 0.69, "shortest_distance_across_A": 2.45, "interface_dipole_eV": -0.08}, "standard_errors": {"electron_barrier_eV": 0.2, "hole_barrier_eV": 0.2, "interface_dipole_eV": 0.2}, "definitions": {"electron_barrier_eV": "The substrate's conduction edge less the Fermi level.", "hole_barrier_eV": "The Fermi level less the substrate's valence edge.", "work_of_separation_J_per_m2": "The energy to part the interface into two relaxed slabs, with the film still strained.", "shortest_distance_across_A": "The shortest distance between an atom of the substrate and one of the film.", "interface_dipole_eV": "How far joining raises the film's levels against the substrate's, from where a common vacuum level puts them.", "standard_errors": "Rough allowances for tied endings, a field in a slab, charge in r²SCAN's bands or a semimetal's gap on the k-mesh. They aren't statistical, and leave out the method's own error."}, "search": ["the learned potential PET-MAD, with D3's dispersion, relaxed 32 placings, and has a work of separation of 0.75 J/m² for this one", "MgSc₂S₄ ends, before relaxing and in one cell of its face, in ScS₂, Mg₂Sc₂S₄ at 2.0 Å (the cut goes through a plane of Sc₂S₄, and leaves it partly filled, with ScS₂)", "ScSb ends, before relaxing and in one cell of its face, in ScSb, ScSb at 2.9 Å"], "other_endings": [], "bonding": "shortest distance across 2.45 Å (Sc–S, the film's atom first); contacts within 1.17 times their covalent radii and 0.7 Å of both atoms' shortest: Sc–S 2.5 per nm² at 2.45–2.68 Å, Sb–Sc 1.9 per nm² at 2.77–3.14 Å", "structure": {"cell_A": [[7.52, 10.634, 0.0], [-7.52, 10.634, 0.0], [0.0, 0.0, 43.2]], "symbols": "S Sc S Mg Mg Sc Sc S S S S S S Sc Sc S S Mg Mg Sc Sc S S S S S S Sc Sc S S Mg Mg Sc Sc S S S S S S Sc Sc S S Mg Mg Sc Sc S S S S S S Sc Sc S S Mg Mg Sc Sc S S S S S Sc S S Sc S Mg Mg Sc Sc S S S S S S Sc Sc S S Mg Mg Sc Sc S S S S S S Sc Sc S S Mg Mg Sc Sc S S S S S S Sc Sc S S Mg Mg Sc Sc S S S S S S Sc Sc S S Mg Mg Sc Sc S S S S S Sc S Sc Sb Sc Sb Sc Sb Sc Sb Sc Sb Sc Sb Sc Sb Sc Sb Sc Sb Sc Sb Sc Sb Sc Sb Sc Sb Sc Sb Sc Sb Sc Sb Sc Sb Sc Sb Sc Sb Sc Sb Sc Sb Sc Sb Sc Sb Sc Sb Sc Sb Sc Sb Sc Sb Sc Sb Sc Sb Sc Sb Sc Sb Sc Sb Sc Sb Sc Sb Sc Sb Sc Sb", "substrate_atoms": 140, "positions_from_the_learned_potential_A": [[3.78, 6.37, 6.59], [-3.76, 14.74, 7.11], [-3.76, 12.19, 6.93], [3.76, 7.93, 8.42], [-0.0, 5.18, 9.0], [-5.46, 11.8, 8.77], [-2.06, 11.81, 8.77], [-1.92, 14.46, 8.73], [5.71, 9.4, 8.67], [1.92, 3.83, 8.73], [1.8, 9.39, 8.67], [-3.76, 12.11, 10.54], [0.0, 1.29, 10.32], [0.0, 9.35, 10.44], [-3.76, 14.7, 10.62], [3.76, 6.58, 10.65], [-0.0, 6.78, 10.68], [0.0, 2.66, 12.43], [-3.76, 10.63, 12.43], [-1.88, 17.28, 12.43], [1.88, 6.65, 12.43], [1.77, 9.23, 12.43], [1.99, 4.07, 12.43], [5.75, 9.23, 12.43], [-1.99, 14.7, 12.43], [-0.0, 6.72, 14.2], [3.76, 6.57, 14.2], [-3.76, 14.62, 14.31], [-0.0, 9.3, 14.31], [-0.0, 1.25, 14.42], [-3.76, 12.04, 14.42], [3.76, 7.98, 16.19], [0.0, 5.32, 16.19], [-5.64, 11.96, 16.19], [-1.88, 11.96, 16.19], [-1.99, 14.54, 16.19], [5.75, 9.38, 16.19], [1.99, 3.91, 16.19], [1.77, 9.38, 16.19], [-3.76, 12.04, 17.96], [-0.0, 1.25, 17.96], [-0.0, 9.3, 18.07], [-3.76, 14.62, 18.07], [3.76, 6.57, 18.18], [-0.0, 6.72, 18.18], [0.04, 2.65, 19.78], [-3.76, 10.55, 19.88], [-1.87, 17.32, 19.94], [1.87, 6.73, 19.95], [1.68, 9.24, 20.07], [1.97, 4.11, 20.02], [5.77, 9.23, 19.96], [-1.96, 14.72, 19.95], [-0.01, 6.71, 21.73], [3.77, 6.61, 21.69], [-3.68, 14.71, 21.77], [-0.11, 9.21, 22.11], [-0.06, 1.49, 21.93], [-3.69, 12.1, 21.81], [3.7, 8.26, 23.58], [-0.17, 4.38, 22.28], [-5.55, 11.97, 23.43], [-2.07, 11.78, 23.69], [-1.81, 14.45, 23.8], [5.73, 9.57, 23.78], [1.88, 3.94, 23.55], [1.61, 9.44, 23.99], [-3.96, 12.16, 25.31], [-3.83, 14.82, 25.17], [3.79, 6.61, 25.3], [-3.74, 6.37, 6.59], [3.76, 14.74, 7.11], [3.76, 12.19, 6.93], [-3.76, 7.93, 8.42], [-0.0, 15.81, 9.0], [2.06, 11.8, 8.77], [5.46, 11.81, 8.77], [-1.92, 3.83, 8.73], [-1.81, 9.4, 8.67], [1.92, 14.46, 8.73], [-5.72, 9.39, 8.67], [3.76, 12.11, 10.54], [0.0, 11.92, 10.32], [0.0, 19.98, 10.44], [3.76, 14.7, 10.62], [-3.76, 6.58, 10.65], [-0.0, 17.41, 10.68], [0.0, 13.29, 12.43], [3.76, 10.63, 12.43], [-1.88, 6.65, 12.43], [1.88, 17.28, 12.43], [-5.75, 9.23, 12.43], [1.99, 14.7, 12.43], [-1.77, 9.23, 12.43], [-1.99, 4.07, 12.43], [0.0, 17.36, 14.2], [-3.76, 6.57, 14.2], [3.76, 14.62, 14.31], [-0.0, 19.94, 14.31], [0.0, 11.89, 14.42], [3.76, 12.04, 14.42], [-3.76, 7.98, 16.19], [0.0, 15.95, 16.19], [1.88, 11.96, 16.19], [5.64, 11.96, 16.19], [-1.99, 3.91, 16.19], [-1.77, 9.38, 16.19], [1.99, 14.54, 16.19], [-5.75, 9.38, 16.19], [3.76, 12.04, 17.96], [0.0, 11.89, 17.96], [-0.0, 19.94, 18.07], [3.76, 14.62, 18.07], [-3.76, 6.57, 18.18], [0.0, 17.36, 18.18], [-0.01, 13.22, 20.01], [3.73, 10.49, 19.81], [-1.88, 6.73, 19.94], [1.86, 17.33, 19.95], [-5.8, 9.25, 20.0], [1.96, 14.71, 19.88], [-1.74, 9.24, 20.01], [-1.9, 4.11, 20.03], [-0.02, 17.4, 21.78], [-3.8, 6.58, 21.72], [3.69, 14.66, 21.72], [-0.06, 19.96, 21.95], [-0.1, 11.78, 22.07], [3.77, 12.03, 21.73], [-4.07, 8.02, 23.75], [0.19, 16.07, 23.84], [2.03, 11.78, 23.46], [5.49, 11.98, 23.51], [-2.1, 3.98, 23.67], [-1.96, 9.31, 23.89], [1.8, 14.27, 23.38], [-5.9, 9.58, 23.77], [3.79, 12.19, 25.32], [3.43, 14.71, 25.21], [2.2, 16.93, 25.18], [4.24, 9.96, 36.33], [1.32, 10.55, 36.61], [1.32, 10.55, 33.6], [4.24, 9.96, 33.51], [4.25, 9.93, 30.61], [1.33, 10.56, 30.66], [1.39, 10.46, 27.78], [4.27, 9.82, 27.71], [0.07, 1.69, 36.33], [4.66, 12.91, 36.61], [4.66, 12.91, 33.6], [0.06, 1.68, 33.51], [0.07, 1.66, 30.5], [4.67, 12.9, 30.66], [4.67, 12.69, 27.75], [0.07, 1.68, 27.46], [-4.11, 14.69, 36.33], [0.49, 4.64, 36.61], [0.48, 4.64, 33.6], [-4.11, 14.68, 33.51], [-4.12, 14.7, 30.7], [0.44, 4.63, 30.69], [0.39, 4.64, 27.86], [-4.14, 14.67, 27.91], [-0.77, 17.05, 36.33], [3.83, 7.0, 36.61], [3.83, 7.0, 33.6], [-0.77, 17.04, 33.51], [-0.77, 17.07, 30.56], [3.82, 7.0, 30.69], [3.77, 6.98, 27.69], [-0.8, 17.04, 27.61], [-4.95, 8.78, 36.33], [-0.35, 20.0, 36.61], [-0.35, 20.0, 33.6], [-4.95, 8.77, 33.51], [-4.93, 8.79, 30.57], [-0.34, 20.01, 30.66], [-0.34, 20.0, 27.77], [-4.9, 8.88, 27.63], [-1.6, 11.14, 36.33], [-4.53, 11.73, 36.61], [-4.53, 11.73, 33.6], [-1.61, 11.14, 33.51], [-1.59, 11.14, 30.54], [-4.52, 11.74, 30.67], [-4.47, 11.71, 27.74], [-1.45, 11.18, 27.59], [1.74, 13.51, 36.33], [-1.18, 14.09, 36.61], [-1.19, 14.09, 33.6], [1.74, 13.5, 33.51], [1.77, 13.53, 30.57], [-1.18, 14.1, 30.73], [-1.11, 14.12, 27.93], [1.72, 13.58, 27.63], [-2.44, 5.23, 36.33], [2.16, 16.46, 36.61], [2.16, 16.45, 33.6], [-2.44, 5.23, 33.51], [-2.49, 5.22, 30.55], [2.15, 16.48, 30.66], [2.07, 16.65, 27.71], [-2.48, 5.2, 27.56], [0.9, 7.6, 36.33], [-2.02, 8.19, 36.61], [-2.02, 8.18, 33.6], [0.9, 7.59, 33.51], [0.91, 7.59, 30.56], [-2.02, 8.18, 30.67], [-2.01, 8.27, 27.8], [0.82, 7.56, 27.61]], "relaxed_positions_A": [[3.78, 6.37, 6.59], [-3.76, 14.74, 7.11], [-3.76, 12.19, 6.93], [3.76, 7.93, 8.42], [-0.0, 5.18, 9.0], [-5.46, 11.8, 8.77], [-2.06, 11.81, 8.77], [-1.92, 14.46, 8.73], [5.71, 9.4, 8.67], [1.92, 3.83, 8.73], [1.8, 9.39, 8.67], [-3.76, 12.11, 10.54], [0.0, 1.29, 10.32], [0.0, 9.35, 10.44], [-3.76, 14.7, 10.62], [3.76, 6.58, 10.65], [-0.0, 6.78, 10.68], [0.0, 2.66, 12.43], [-3.76, 10.63, 12.43], [-1.88, 17.28, 12.43], [1.88, 6.65, 12.43], [1.77, 9.23, 12.43], [1.99, 4.07, 12.43], [5.75, 9.23, 12.43], [-1.99, 14.7, 12.43], [0.0, 6.72, 14.2], [3.76, 6.57, 14.2], [-3.76, 14.62, 14.31], [0.0, 9.3, 14.31], [0.0, 1.25, 14.42], [-3.76, 12.04, 14.42], [3.76, 7.98, 16.19], [0.0, 5.32, 16.19], [-5.64, 11.96, 16.19], [-1.88, 11.96, 16.19], [-1.99, 14.54, 16.19], [5.75, 9.38, 16.19], [1.99, 3.91, 16.19], [1.77, 9.38, 16.19], [-3.76, 12.04, 17.96], [0.0, 1.25, 17.96], [0.0, 9.3, 18.07], [-3.76, 14.62, 18.07], [3.76, 6.57, 18.18], [0.0, 6.72, 18.18], [0.03, 2.66, 19.8], [-3.77, 10.55, 19.9], [-1.87, 17.32, 19.96], [1.88, 6.73, 19.95], [1.68, 9.24, 20.05], [1.98, 4.1, 19.99], [5.77, 9.24, 19.94], [-1.96, 14.72, 19.93], [-0.01, 6.71, 21.72], [3.77, 6.62, 21.69], [-3.67, 14.72, 21.78], [-0.12, 9.22, 22.13], [-0.07, 1.48, 21.93], [-3.68, 12.11, 21.81], [3.69, 8.24, 23.62], [-0.18, 4.4, 22.36], [-5.54, 11.98, 23.43], [-2.06, 11.8, 23.71], [-1.83, 14.47, 23.75], [5.72, 9.57, 23.75], [1.89, 3.94, 23.54], [1.61, 9.44, 23.95], [-3.97, 12.15, 25.3], [-3.83, 14.8, 25.19], [3.8, 6.58, 25.31], [-3.74, 6.37, 6.59], [3.76, 14.74, 7.11], [3.76, 12.19, 6.93], [-3.76, 7.93, 8.42], [-0.0, 15.81, 9.0], [2.06, 11.8, 8.77], [5.46, 11.81, 8.77], [-1.92, 3.83, 8.73], [-1.81, 9.4, 8.67], [1.92, 14.46, 8.73], [-5.72, 9.39, 8.67], [3.76, 12.11, 10.54], [0.0, 11.92, 10.32], [0.0, 19.98, 10.44], [3.76, 14.7, 10.62], [-3.76, 6.58, 10.65], [-0.0, 17.41, 10.68], [0.0, 13.29, 12.43], [3.76, 10.63, 12.43], [-1.88, 6.65, 12.43], [1.88, 17.28, 12.43], [-5.75, 9.23, 12.43], [1.99, 14.7, 12.43], [-1.77, 9.23, 12.43], [-1.99, 4.07, 12.43], [0.0, 17.36, 14.2], [-3.76, 6.57, 14.2], [3.76, 14.62, 14.31], [0.0, 19.94, 14.31], [0.0, 11.89, 14.42], [3.76, 12.04, 14.42], [-3.76, 7.98, 16.19], [0.0, 15.95, 16.19], [1.88, 11.96, 16.19], [5.64, 11.96, 16.19], [-1.99, 3.91, 16.19], [-1.77, 9.38, 16.19], [1.99, 14.54, 16.19], [-5.75, 9.38, 16.19], [3.76, 12.04, 17.96], [0.0, 11.89, 17.96], [0.0, 19.94, 18.07], [3.76, 14.62, 18.07], [-3.76, 6.57, 18.18], [0.0, 17.36, 18.18], [-0.0, 13.22, 20.04], [3.72, 10.5, 19.84], [-1.89, 6.73, 19.95], [1.86, 17.32, 19.97], [-5.81, 9.25, 19.98], [1.95, 14.71, 19.87], [-1.74, 9.24, 19.99], [-1.92, 4.11, 20.02], [-0.02, 17.4, 21.78], [-3.8, 6.59, 21.72], [3.68, 14.67, 21.75], [-0.07, 19.97, 21.96], [-0.1, 11.78, 22.06], [3.78, 12.05, 21.73], [-4.07, 8.0, 23.79], [0.18, 16.09, 23.88], [2.04, 11.8, 23.48], [5.48, 11.99, 23.55], [-2.13, 3.99, 23.69], [-1.97, 9.32, 23.85], [1.77, 14.28, 23.37], [-5.88, 9.59, 23.72], [3.76, 12.19, 25.32], [3.4, 14.72, 25.26], [2.18, 16.93, 25.19], [4.25, 9.97, 36.36], [1.33, 10.56, 36.64], [1.33, 10.55, 33.63], [4.25, 9.96, 33.54], [4.25, 9.93, 30.64], [1.34, 10.56, 30.7], [1.38, 10.47, 27.84], [4.27, 9.84, 27.74], [0.08, 1.7, 36.36], [4.67, 12.92, 36.64], [4.67, 12.92, 33.63], [0.07, 1.69, 33.54], [0.08, 1.68, 30.57], [4.67, 12.91, 30.68], [4.67, 12.71, 27.78], [0.07, 1.68, 27.49], [-4.1, 14.69, 36.36], [0.5, 4.65, 36.64], [0.49, 4.64, 33.63], [-4.1, 14.69, 33.54], [-4.11, 14.69, 30.74], [0.46, 4.63, 30.71], [0.4, 4.65, 27.89], [-4.13, 14.67, 27.94], [-0.76, 17.06, 36.36], [3.84, 7.01, 36.64], [3.84, 7.01, 33.63], [-0.76, 17.05, 33.54], [-0.77, 17.06, 30.61], [3.83, 7.0, 30.72], [3.78, 6.98, 27.73], [-0.79, 17.05, 27.65], [-4.94, 8.79, 36.36], [-0.34, 20.01, 36.64], [-0.34, 20.01, 33.63], [-4.94, 8.78, 33.54], [-4.93, 8.8, 30.61], [-0.33, 20.01, 30.68], [-0.33, 20.0, 27.82], [-4.89, 8.88, 27.67], [-1.6, 11.15, 36.36], [-4.52, 11.74, 36.64], [-4.52, 11.73, 33.63], [-1.6, 11.14, 33.54], [-1.59, 11.14, 30.6], [-4.52, 11.74, 30.71], [-4.47, 11.73, 27.78], [-1.47, 11.18, 27.63], [1.75, 13.51, 36.36], [-1.18, 14.1, 36.64], [-1.18, 14.1, 33.63], [1.74, 13.51, 33.54], [1.77, 13.54, 30.61], [-1.17, 14.1, 30.75], [-1.12, 14.12, 27.95], [1.71, 13.58, 27.65], [-2.43, 5.24, 36.36], [2.17, 16.46, 36.64], [2.16, 16.46, 33.63], [-2.43, 5.24, 33.54], [-2.48, 5.22, 30.59], [2.16, 16.48, 30.69], [2.09, 16.65, 27.75], [-2.47, 5.19, 27.57], [0.91, 7.6, 36.36], [-2.01, 8.19, 36.64], [-2.01, 8.19, 33.63], [0.91, 7.6, 33.54], [0.92, 7.6, 30.61], [-2.02, 8.18, 30.69], [-2.0, 8.25, 27.84], [0.84, 7.57, 27.65]], "largest_force_eV_per_A": 0.018}, "notes_on_the_results": {"warnings": ["MgSc₂S₄'s bare levels, and so the dipole, are those of its partly filled plane, and may be far from a real surface's. So may the line-up, where the crystals hardly bond.", "The Fermi level has reached r²SCAN's own conduction band, whose carriers hold it back, so the barriers are less sure. The edges are read just behind the relaxed atoms.", "The joined cell has rearranged, moving an atom of S in MgSc₂S₄ by 1.7 Å, and another search could end elsewhere.", "Alone, the slab of MgSc₂S₄ has rearranged, moving an atom of S by 1.6 Å, much as in the joined cell. Its bare levels are that slab's, and the work is measured against it."]}, "run_times": ["structure search with the learned potential PET-MAD and D3 (212 atoms): 252 s on 16 vCPUs (Intel Xeon).", "r²SCAN+rVV10 potentials and edges of a bulk crystal in our DFT code (14 atoms): 10 s on 16 vCPUs (AMD EPYC).", "HSE06 band edges of a bulk crystal in our DFT code (14 atoms): 12 s on 16 vCPUs (AMD EPYC).", "r²SCAN+rVV10 relaxation of a slab in our DFT code, 3 runs (72 to 212 atoms): 87 to 589 s each on 16 vCPUs (AMD EPYC).", "r²SCAN+rVV10 single point of a slab in our DFT code (212 atoms): 651 s on 60 vCPUs (Intel Xeon).", "r²SCAN+rVV10 single point of a slab in our DFT code, 2 runs (72 to 140 atoms): 120 to 249 s each on 16 vCPUs (AMD EPYC)."]}